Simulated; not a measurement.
{"formula": "Ba5B4TeO14", "space_group": "P4/mnc", "property": "dielectric response", "method": {"name": "r²SCAN perturbation theory, at 0 K", "program": "dft", "known_error": "In our tests against measurements, in r²SCAN, electronic permittivities of main-group and closed-shell compounds were typically 4% too high (65 crystals), and static ones under 20 were 4% off (85, mostly measured at room temperature)."}, "notes": ["The indices and the reflectance, at normal incidence, hold well below the gap and above the vibrations, and the polarisability is by Clausius and Mossotti's relation. A single permittivity is a mean over directions, and the single index and the reflectance follow from the mean electronic permittivity. The principal indices are listed lowest first, and the birefringence is their spread.", "Tensors have x along a and y in the plane of a and b, and a Born tensor is that of the atom at its site's listed position, with a row for each direction of the field. An element's sites are numbered in the structure's order.", "The listed frequencies are harmonic, at Γ and transverse, with each degenerate set given once. Stability away from Γ wasn't calculated.", "The values leave out spin–orbit coupling.", "The remaining notes are on the crystal's structure and ground state.", "The gap in r²SCAN is typically 20 to 30% too narrow, by our tests."], "caution": "Some of these results are doubtful; see the notes after them.", "values": {"static_permittivity": 13.1, "electronic_permittivity": 3.24, "ionic_permittivity": 9.88, "refractive_index": 1.8, "principal_refractive_indices": [1.788, 1.788, 1.823], "birefringence": 0.036, "reflectance_below_the_gap": 0.082, "electronic_polarisability_Å3_per_formula_unit": 35.1, "static_permittivity_tensor": [[13.9, 0, 0], [0, 13.9, 0], [0, 0, 11.5]], "electronic_permittivity_tensor": [[3.2, 0, 0], [0, 3.2, 0], [0, 0, 3.32]], "born_charges_e": [{"site": "Ba1", "mean": 2.72, "tensor": [[2.9, 0.05, 0], [-0.05, 2.9, 0], [0, 0, 2.37]]}, {"site": "Ba2", "mean": 2.74, "tensor": [[2.65, 0.03, 0], [0.03, 2.65, 0], [0, 0, 2.92]]}, {"site": "B", "mean": 2.19, "tensor": [[1.69, 1.46, 0], [0.96, 1.95, 0], [0, 0, 2.93]]}, {"site": "Te", "mean": 4.73, "tensor": [[4.98, 0.34, 0], [-0.34, 4.98, 0], [0, 0, 4.24]]}, {"site": "O1", "mean": -1.77, "tensor": [[-1.58, -0.08, 0], [0.08, -1.58, 0], [0, 0, -2.15]]}, {"site": "O2", "mean": -1.89, "tensor": [[-2.54, -0.75, 0], [-0.64, -1.79, 0], [0, 0, -1.35]]}, {"site": "O3", "mean": -2.01, "tensor": [[-1.79, -0.26, 0.36], [-0.13, -1.69, 0.27], [0.3, 0.32, -2.54]]}], "infrared_active_frequencies_cm-1": [13, 60, 81, 92, 95, 103, 109, 119, 141, 176, 177, 184, 257, 263, 287, 292, 330, 344, 445, 448, 544, 622, 626, 660, 728, 729, 881, 882, 1148, 1161, 1350], "permittivity_that_each_adds": [0.1, 1.74, 0.54, 0.26, 0.73, 0.91, 1.45, 0.24, 0.04, 0.01, 0.99, 0.69, 0.55, 0.01, 0.19, 0.23, 0.44, 0.07, 0.05, 0.04, 0.01, 0.0, 0.0, 0.07, 0.01, 0.14, 0.05, 0.0, 0.09, 0.08, 0.15], "other_optical_frequencies_cm-1": [36, 41, 53, 67, 73, 94, 97, 97, 99, 103, 103, 113, 124, 126, 134, 141, 142, 153, 173, 176, 187, 191, 199, 208, 217, 220, 232, 235, 246, 248, 254, 256, 263, 264, 269, 317, 321, 328, 332, 337, 433, 434, 441, 452, 535, 536, 537, 545, 546, 601, 604, 612, 614, 637, 646, 668, 754, 754, 764, 769, 890, 891, 897, 898, 1121, 1125, 1187, 1188, 1344, 1349, 1359, 1366, 1449], "highest_polar_longitudinal_frequency_cm-1": 1446}, "structure": {"cell": {"a": 7.951, "c": 10.875}, "sites": [["Ba", "2a", 0, 0, 0], ["Ba", "8g", 0.1645, 0.6645, 0.25], ["B", "8h", 0.1494, 0.3721, 0], ["Te", "2b", 0, 0, 0.5], ["O", "4e", 0, 0, 0.3263], ["O", "8h", 0.2525, 0.5219, 0], ["O", "16i", 0.103, 0.3069, 0.1098]], "relaxed_in": "r²SCAN", "starting_structure": "a guess, made by putting other elements into another crystal's structure, and relaxing or resizing it with learned potentials"}, "ground_state": {"method": "r²SCAN", "program": "dft", "energy_above_hull_meV_per_atom": 0, "magnetic_order": "none"}, "notes_on_the_results": {"notes": ["Of the 9.88 that the ions add to the mean permittivity, 1.74 comes from the vibration at 60 cm⁻¹ (kinetic energy 78% Ba and 12% O), 1.45 from that at 109 cm⁻¹ (52% Ba, 25% Te and 22% O) and 0.99 from that at 177 cm⁻¹ (43% O, 43% Ba and 11% Te). The polar vibrations' mean frequency, weighted by what each adds and taken over inverse squares, is 100 cm⁻¹. That leaves out those under 60 cm⁻¹, which together add only 0.10.", "The lowest optical vibration's kinetic energy is 68% Ba, 21% O and 11% Te, and the highest one's 71% B and 29% O.", "The lowest frequency is too near zero to tell whether the crystal would distort, since for such a vibration a real one under 20 cm⁻¹ can't be told from an imaginary one.", "The structure's symmetry forbids piezoelectricity."]}, "run_times": {"this_property": ["r²SCAN DFPT Γ-point phonons, permittivity and Born charges with their ground state (48 atoms, 3×3×3 k-mesh, further k-points of its own for the field's response): 2.0 min on 16 vCPUs (AMD EPYC)."]}}